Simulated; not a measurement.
{"formula": "Ca2N2At", "space_group": "C2/c", "property": "band gap", "method": {"name": "HSE06, without phonons or spin–orbit coupling, but for the values that name the coupling", "program": "dft", "known_error": "We have no test on such magnets, and in our tests on 44 magnetic insulators of 3d metals HSE06 missed the measured gap by 0.7 eV on average."}, "notes": ["Whether the gap is direct is judged in the zone of the magnetic cell, which is twice as large as the crystal's primitive cell and folds its bands.", "That is with the moments along c, and is only an estimate, since a magnet's band edges may be other states in the two methods.", "The remaining notes are on the crystal's structure and ground state.", "Nearly all the compounds of At from which the hull is built are copies of like elements' compounds, so a missing competing phase is likelier than usual.", "Spin–orbit coupling, left out unless a result names it, is strong in At. In our r²SCAN tests it raised four astatides' formation energies by 0.2 eV per At atom, lowered KAtF₄'s by as much, and narrowed the astatides' gaps by up to 0.9 eV.", "r²SCAN can choose the wrong magnetic order, or give one to a crystal that really has none."], "caution": "The crystal's structure or ground state is in some doubt; see the notes after the results.", "values": {"band_gap_eV": 0.91, "gap_type": "indirect", "least_direct_gap_eV": 1.12, "band_gap_with_spin_orbit_eV": 0.91, "sizes_of_the_largest_moments_within_atomic_spheres_μB": {"N": 0.16}}, "structure": {"cell": {"a": 15.089, "b": 4.27, "c": 6.712, "beta": 100.91}, "sites": [["Ca", "8f", 0.1662, 0.2248, 0.1677], ["N", "8f", 0.2277, 0.3738, 0.5248], ["At", "4e", 0, 0.7479, 0.25]], "relaxed_in": "r²SCAN", "starting_structure": "a guess, made by putting other elements into another crystal's structure, with its cell estimated from like compounds, by learned potentials and a fit to DFT's volumes"}, "ground_state": {"method": "r²SCAN", "program": "dft", "energy_above_hull_meV_per_atom": 29, "band_gap_eV": 0.14, "band_gap_with_spin_orbit_eV": 0.13, "magnetic_order": "antiferromagnetic"}, "notes_on_the_results": {"notes": ["Spin–orbit coupling doesn't change the gap in r²SCAN on this structure, and so is taken not to change HSE06's.", "The coupling changes the ground state's gap by at most a third, and on average narrows its direct gaps by under a third of the least one, so the bands are taken not to be inverted by it.", "The remaining notes are on the crystal's structure and ground state.", "In its magnetic order, a distortion shifts atoms by up to 0.01 Å, which is averaged out in the structure that is given."]}, "run_times": {"this_property": ["HSE06 single point with band energies, 2 runs (20 atoms, 18 k-points, spin-polarised): 97 s (bands at 7 k-points) and 4.9 min (bands at 8 k-points) on 16 vCPUs."]}}